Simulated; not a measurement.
{"what": "One Ne atom of 25 eV hits a rearranged form of amorphous Si₃N₄ with NH₂ and NH, along the normal, as an ion from a plasma would", "aimed_at": "a point 0.1 Å from the highest Si atom", "series": "Other records change one of the energy, the projectile, the angle, the aim and the surface.", "method": "Born–Oppenheimer dynamics on r²SCAN forces from plane-wave PAW DFT in VASP, at a cutoff of 400 eV, with the PAW files Si_GW, N_GW_new, H_GW and Ne_GW, the Γ point, Gaussian smearing of 0.08 eV and no dipole correction. Our script moved the atoms by velocity Verlet, with a varying time step. The slab was relaxed in r²SCAN, to forces of 0.04 eV/Å, and starts at rest, with no thermal or zero-point motion. The Ne arrives as a neutral atom with 25 eV far from the surface, and stands for an ion that has been neutralised on its way in. The atoms at the slab's back are on weak springs, with friction and a mass of at least 16 daltons, so that they take up the shock as a deep solid would. Atoms over 6.1 Å to the side of the first contact have a weaker friction, which takes up what would have spread sideways, unless the projectile has touched them or they're off their sites. Spin-polarised states are tried as atoms come loose. They're also tried every 70 steps while a bond is broken. From 188 fs on, up to 32 more trials come every four steps while a recoil of B, C, N, O, S, Se, Mo or W that has been torn from its bonds has no moment, or has come back with a high spin (when a lower one is tried), and up to 20 of them every ten steps while a bond is broken and there's no spin. A torn recoil counts as loose. If a trial's state is lower, and the atom or group that gains the moment is loose, that gets the difference back as motion, having been pulled back by too high a state. Otherwise the difference is lost. Whatever comes clear of the slab is taken out of the cell, and its energy is corrected for the rest of its way by calculating it and the slab apart. The run ends 60 fs after the last atom had 1 eV or was on its way out, or at a limit of time or steps. It goes on for up to 510 fs after the hardest collision while a halogen, or a projectile heavier than He, is driven in and most of the energy is potential, since it may then rebound. This one first stopped at 196 fs, and was continued in case a displaced atom had been slow only at its turning point. If a bond has changed, an atom other than H is over 2 Å from its place, or the slab has gained or lost an atom, it's then relaxed with its back held, which is a sudden quench.", "surface": "The slab was cut from a glass that learned NEP potentials quenched from the melt, and that r²SCAN+rVV10 relaxed to zero stress. Its lower part is held, and the cut bonds there are capped with H. The learned PET-MAD-S 1.6 annealed both the glass and the slab's top, and r²SCAN+rVV10 then chose among several forms. This is one patch of 1.2 nm² of one glass, whose sites differ from each other and from other patches'. Its top has tetrahedra that share an edge, which may be unusually reactive. All that, and any count in its name, describes the surface as it was first made. A further search with nothing added, on learned potentials and then in DFT, found a rearranged form, which is the start here. Its energy against the first, in eV a cell, is -0.89 in r²SCAN+rVV10, -1.07 in RPBE and -0.80 in rev-vdW-DF2. Back bonds broken: 3 Si–N. New ones: 2 Si–N. It has 2 more NH and 1 fewer NH₂. Pairs of tetrahedra that share an edge, which may be unusually reactive: 6, against 5 at first. A real surface needn't have this form. For this impact it was repeated sideways, to 2 times the area. The cell is Si₆₂N₉₂H₅₆, over 233 Å², and 10.2 Å thick. Here only 54 atoms count as its back, and the rest are free.", "known_errors": "This is one trajectory, and no yield or mean. The first collision changes smoothly with the aim and the energy, but what leaves and what damage stays can change wholly with a shift of a few tenths of an Å, as a real surface's vibrations would bring. The surface is undamaged, where one under a plasma is soon disordered. The electrons stay in their ground state, so an ion's neutralisation energy and any heating of the electrons are left out. Along the part of its path that lies no more than 1 Å outside the slab, Lindhard and Scharff's formula puts the projectile's loss to them at 0.9 eV (4% of its energy), which is only a rough guide for so slow an atom, and ignores the slab's gap, which should lessen it. The usual cells' sizes and frictions were tested with the learned potential NEP89 and a ZBL repulsion, on 780 impacts of Ar at 25 to 75 eV on 13 surfaces, against cells of about 800 to 1,500 atoms, which for the amorphous ones were wider but no deeper. The projectile's fate was the same in 97%, and the energy that it kept differed by a mean 0.4% of the impact's. Where either cell lost an atom off its top, both lost as many in about 70%. The counts of broken bonds differed by 28% of their mean. This sort of impact hasn't been checked against measurements.", "doubts": ["Some of these results are doubtful; see the notes after them."], "depths": "Depths count down from the host's top, which is the highest atom of its own elements in the slab at rest, outside any loose molecule, and are negative above that. Bonds are judged by distance.", "first_atoms_near_the_line_of_flight_in_r²SCAN": [{"atom": "H", "depth_Å": -0.73, "off_the_line_by_Å": 0.6, "bonded_to": "1 N", "its_shortest_bond_Å": 1.01, "Bader_charge_e": 0.49}, {"atom": "N", "depth_Å": 0.0, "off_the_line_by_Å": 0.66, "bonded_to": "1 Si and 2 H", "its_shortest_bond_Å": 1.01, "Bader_charge_e": -1.77}, {"atom": "H", "depth_Å": -0.02, "off_the_line_by_Å": 1.68, "bonded_to": "1 N", "its_shortest_bond_Å": 1.02, "Bader_charge_e": 0.53}, {"atom": "Si", "depth_Å": 1.51, "off_the_line_by_Å": 0.1, "bonded_to": "4 N", "its_shortest_bond_Å": 1.69, "Bader_charge_e": 3.07}], "outcome_in_r²SCAN": "The Ne is reflected, and keeps 4.08 eV (16.3% of its energy). Knocked off the top: H. Once relaxed, atoms of the slab that have moved by over 1 Å: 2 N and 3 H (the deepest began 0.5 Å beneath the host's top). The furthest move is 3.75 Å. Bonds between its remaining atoms that are broken: 2 Si–N. New ones: 1 N–N and 1 Si–N (1.43 to 1.72 Å).", "the_trajectory_in_r²SCAN": {"fs": 391, "steps": 400, "the_projectile's_greatest_depth_Å": 0.01, "its_closest_approaches_Å": {"H": 1.25, "N": 1.46, "Si": 2.06}, "falls_to_a_lower_electronic_state": ["0.21 eV at 64 fs, of which 0.21 went back into motion"], "what_came_clear": [{"what": "Ne", "through": "the top", "clear_after_fs": 84, "kinetic_energy_far_away_eV": 4.08, "degrees_from_the_normal": 64, "turned_by_degrees": 116, "cost_of_the_rest_of_its_way_when_taken_out_eV": 0.0}, {"what": "H", "through": "the top", "clear_after_fs": 84, "from_depths_Å": [-0.7], "kinetic_energy_far_away_eV": 0.91, "degrees_from_the_normal": 14, "cost_of_the_rest_of_its_way_when_taken_out_eV": 0.01}], "greatest_kinetic_energy_of_one_of_the_slab's_atoms_eV": {"Si": {"in_the_trajectory": 1.01, "from_a_head-on_collision_of_two_free_atoms": 24.33}, "N": {"in_the_trajectory": 11.12, "from_a_head-on_collision_of_two_free_atoms": 24.18}, "H": {"in_the_trajectory": 4.97, "from_a_head-on_collision_of_two_free_atoms": 4.53}}, "where_the_energy_is_at_the_end_eV": {"the_motion_of_all_that_left": 4.98, "the_motion_of_all_that_stayed": 3.46, "potential_energy": 9.39, "taken_up_by_friction": 7.59, "lost_in_changes_of_electronic_state": 0.0, "lost_by_the_total's_error": -0.42}, "some_steps": {"columns": ["fs", "the projectile's depth, Å", "its kinetic energy, eV", "its nearest atom, Å", "the slab's kinetic energy, eV", "the potential energy, eV"], "rows": [[0.8, -3.45, 24.99, "H 2.79", 0.0, 0.01], [5.0, -2.8, 24.95, "H 2.16", 0.0, 0.04], [9.3, -2.15, 24.3, "H 1.56", 0.02, 0.66], [13.6, -1.51, 19.34, "H 1.25", 1.05, 4.56], [17.8, -1.02, 10.59, "N 1.46", 5.64, 8.71], [19.7, -0.86, 8.26, "N 1.50", 7.94, 8.73], [27.4, -0.39, 6.57, "Si 2.10", 14.45, 3.9], [36.4, -0.04, 3.53, "N 1.76", 10.75, 10.7], [48.4, -0.07, 2.89, "H 2.07", 7.73, 14.35], [59.7, -0.33, 3.39, "H 2.21", 8.78, 12.77], [70.5, -0.63, 3.91, "H 1.83", 6.18, 14.81], [80.2, -0.9, 4.07, "H 2.59", 7.44, 13.29], [121.1, null, null, null, 6.1, 12.86], [363.8, null, null, null, 3.28, 10.07]]}}, "the_hardest_collision": {"about": "The step with the greatest force on the projectile, before anything had left. Its potential energy counts from the slab at rest and the projectile far away, and is a single point in each method on r²SCAN's structures.", "fs": 17.8, "depth_Å": -1.02, "nearest_atom": "N", "distance_Å": 1.46, "r²SCAN_force_eV_per_Å": 24.7, "the_projectile's_kinetic_energy_eV": 10.59, "potential_energy_eV": {"r²SCAN": 8.71, "r²SCAN+rVV10": 8.64, "PBEsol": 8.16, "RPBE": 8.84}, "the_methods'_spread": "0.68 eV, which is 3% of the impact's energy"}, "afterwards": {"about": "The slab was relaxed in r²SCAN to forces of 0.06 eV/Å, which can leave a few tenths of an eV of strain. The lasting energy is that of this slab, and of each atom or group that was taken out, relaxed and at rest, over the untouched slab's and the free projectile's. The other methods' are single points on r²SCAN's structures.", "lasting_energy_eV (negative is downhill)": {"r²SCAN": 6.46, "r²SCAN+rVV10": 6.45, "PBEsol": 6.29, "RPBE": 6.22}, "methods_on_its_sign": "they agree", "starting_places_with_no_like_atom_within_1_Å": "2 N and 4 H", "net_moment_before_and_after_μB": [0.0, 1.0], "the_furthest_moves_of_over_1_Å": ["N from 0.42 0.51 0.00 to 3.01 2.48 -1.87", "H from 1.14 1.23 0.02 to 2.46 1.92 -1.22", "N from 3.70 2.96 -0.50 to 5.05 3.01 -0.04", "H from 4.27 2.47 0.19 to 5.44 2.32 0.59", "H from 3.62 3.94 -0.24 to 4.60 3.78 0.44"]}, "tests": [{"test": "The whole impact again in PBEsol, on the slab relaxed in that at the same lattice", "note": "This one first stopped at 148 fs, and was continued in case a displaced atom had been slow only at its turning point.", "outcome": "The Ne is reflected, and keeps 3.95 eV (15.8% of its energy). Knocked off the top: H. Once relaxed, atoms of the slab that have moved by over 1 Å: 2 N and 3 H (the deepest began 0.5 Å beneath the host's top). The furthest move is 3.73 Å. Bonds between its remaining atoms that are broken: 2 Si–N. New ones: 1 N–N and 1 Si–N (1.42 to 1.72 Å).", "the_projectile's_greatest_depth_Å": 0.08, "the_fastest_recoil_eV": 11.16}, {"test": "The whole impact again in RPBE, on the slab relaxed in that at the same lattice", "outcome": "The Ne is reflected, and keeps 2.61 eV (10.4% of its energy). Nothing else leaves within 283 fs. Once relaxed, atoms of the slab that have moved by over 1 Å: 2 N and 4 H (the deepest began 0.6 Å beneath the host's top). The furthest move is 3.92 Å. Bonds between its remaining atoms that are broken: 2 Si–N and 1 N–H. New ones: 1 Si–H, 1 N–N and 1 Si–N (1.44 to 1.74 Å).", "the_projectile's_greatest_depth_Å": -0.01, "the_fastest_recoil_eV": 10.29}], "starting_structure": {"about": "36 atoms at and beneath the first contact, relaxed in r²SCAN. All places are in Cartesian Å, with x and y from the aim, and z from the host's top. The line of flight crosses x = y = 0 at z = -1.51.", "cell": [[-10.136, 10.854, 0.0], [-11.321, -10.854, 0.0], [0.0, 0.0, 24.2]], "r²SCAN_gap_on_these_k-points_eV": 4.22, "atoms": ["H 0.58 -0.17 0.73", "H 4.27 2.47 0.19", "H 1.14 1.23 0.02", "N 0.42 0.51 0.00", "N 3.70 2.96 -0.50", "H 3.55 -1.72 -0.78", "H -2.10 -1.49 -1.05", "H 1.62 4.81 -1.13", "H 3.09 -3.88 -1.33", "H 0.36 3.77 -1.36", "N -1.15 -1.44 -1.40", "N 3.35 -1.00 -1.45", "Si -0.09 -0.03 -1.51", "N 0.96 4.46 -1.81", "H -1.00 2.10 -2.11", "H 0.01 -4.49 -2.41", "N -0.42 1.36 -2.50", "Si 4.49 -0.31 -2.51", "H -2.31 -0.06 -2.60", "N 0.77 -0.95 -2.66", "N -3.27 -0.33 -2.77", "Si -0.45 -2.13 -2.84", "Si 2.36 -1.18 -2.88", "N 0.24 -3.67 -2.98", "N -3.28 2.45 -3.13", "Si -4.21 1.06 -3.14", "N 2.73 2.57 -3.15", "N 2.74 -2.64 -3.67", "N 3.28 0.00 -3.70", "H -2.51 2.29 -3.80", "Si -0.05 1.66 -4.17", "N 0.32 3.39 -4.32", "N -1.26 -1.92 -4.34", "Si 2.73 1.42 -4.47", "N 1.21 0.83 -5.03", "N -1.38 1.14 -5.14"]}, "notes_on_the_results": {"doubts": ["The run reached its limit of steps at 391 fs, so more might yet have happened."]}, "run_times": ["r²SCAN relaxation in VASP (210 atoms): 3,428 s on 32 vCPUs (Intel Xeon).", "single points of a free atom or molecule in VASP, in several spin states (r²SCAN), 2 runs (1 to 2 atoms): 35 to 53 s each on 16 vCPUs (AMD EPYC, Intel Xeon).", "a leg of a r²SCAN trajectory in VASP, 9 runs (211 atoms): 1,088 to 7,465 s each on 32 vCPUs (AMD EPYC, Intel Xeon).", "r²SCAN relaxation in VASP, after an impact, 2 runs (209 atoms): 4,388 to 6,174 s each on 32 vCPUs (Intel Xeon).", "single points in VASP (r²SCAN, r²SCAN+rVV10, PBEsol, RPBE), 3 runs (209 to 211 atoms): 425 to 1,637 s each on 32 vCPUs (AMD EPYC, Intel Xeon).", "single points of a free atom or molecule in VASP, in several spin states (r²SCAN, r²SCAN+rVV10, PBEsol, RPBE), 2 runs (1 atoms): 65 to 72 s each on 16 vCPUs (AMD EPYC).", "r²SCAN single point in VASP, with Bader's charges by critic2 (210 atoms): 296 s on 32 vCPUs (AMD EPYC).", "PBEsol relaxation in VASP (210 atoms): 1,469 s on 32 vCPUs (AMD EPYC).", "single points of a free atom or molecule in VASP, in several spin states (PBEsol), 2 runs (1 to 2 atoms): 21 to 25 s each on 16 vCPUs (AMD EPYC, Intel Xeon).", "a leg of a PBEsol trajectory in VASP, 6 runs (211 atoms): 1,839 to 7,348 s each on 32 vCPUs (AMD EPYC, Intel Xeon).", "PBEsol relaxation in VASP, after an impact, 2 runs (209 atoms): 3,926 to 5,366 s each on 32 vCPUs (AMD EPYC, Intel Xeon).", "RPBE relaxation in VASP (210 atoms): 2,313 s on 32 vCPUs (Intel Xeon).", "single points of a free atom or molecule in VASP, in several spin states (RPBE) (1 atoms): 22 s on 16 vCPUs (AMD EPYC).", "a leg of a RPBE trajectory in VASP, 2 runs (211 atoms): 6,565 to 7,268 s each on 32 vCPUs (AMD EPYC, Intel Xeon).", "RPBE relaxation in VASP, after an impact (210 atoms): 1,291 s on 32 vCPUs (Intel Xeon)."]}